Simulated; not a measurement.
{"material": "P-3m1 Mg₃Nb₆O₁₁(11-20) on Fd-3m Si(110)", "family": "junctions of semiconductors and insulators", "design": {"substrate": "Si", "film": "Mg3Nb6O11", "fit": 1}, "method": "One abrupt interface between two stoichiometric slabs in vacuum, at 0 K, with the film strained to the substrate. Indices are on the axes of each space group's standard setting. Each crystal was relaxed beforehand in r²SCAN+rVV10 in VASP. The learned potential PET-MAD ranked its faces and endings, and with D3 chose the arrangement, and but for magnetic metals and some other magnets set the film's thinning and inner displacements and each slab's far face, which DFT holds as they are. r²SCAN+rVV10 in our DFT code (PAW, 480 eV, dipole correction) relaxed up to 6 Å on each side of the interface, and the same atoms of each slab alone, for up to three pairs of endings. The values are those of the pair with the highest work of separation less the cost of its two cuts, which is the potential's less what the bare slabs gain in DFT. Band edges are those of the unstrained bulk crystals in HSE06, plus any spin–orbit shift from r²SCAN in VASP, lined up by the atoms' potentials in each slab's middle, and followed to the interface along any field there.", "check_against_measurements": {"summary": "The valence offsets were compared with published measurements on 103 pairs, whatever face was measured, and the conduction offsets on 40, many of them derived from measured gaps. They were 0.91 and 0.93 eV off (root mean square). Half of the valence offsets were within 0.38 eV, but 19 missed by over 1 eV, and the worst by 3.9 eV. Sorted afterwards, those with a face that is said to be made neutral by a partly filled plane, or with a warning of a field, did no better than predicting no change, and those with a gap of over 6 eV were about 1.2 eV off. The work and the dipole are unchecked. About a fifth of the library was added after this comparison: most of its magnets, ordered alloys and semimetals, every crystal of over 24 atoms, and those with Pr, Nd or a noble gas.", "properties": {"valence offset": {"bar": "missed, with a mean error in a change of 0.92 eV, against a bar of 0.35 and 1.76 for predicting no change", "least_change_taken_as_resolved": "0.95 eV"}, "conduction offset": {"bar": "missed, with a mean error in a change of 0.70 eV, against a bar of 0.35 and 1.42 for predicting no change", "least_change_taken_as_resolved": "0.95 eV"}}}, "known_limit": "Our DFT code often warns that a k-mesh, which is shifted off Γ, lacks the crystal's symmetry. For 107 bulk crystals with that warning, the HSE06 gaps were within 0.1 eV of VASP's. Its effect on the slabs is untested.", "warnings": ["Nothing tests how far the two crystals would react in time, or whether this interface could be grown. Other faces, endings or oxygen contents can give very different values."], "caution": "Some of these results are doubtful; see the notes after them.", "substrate": {"formula": "Si", "space_group": "Fd-3m", "lattice_lengths_A": [5.431, 5.431, 5.431], "face": "(110)", "cells_in_the_ending": 1, "outer_planes_before_relaxing": "Si₂, Si₂ at 1.9 Å", "hse06_gap_eV": 1.12, "r2scan_rvv10_gap_without_spin_orbit_coupling_eV": 0.72, "spin_orbit_coupling_included": false, "bare_ionisation_energy_eV": 5.53, "bare_electron_affinity_eV": 4.41}, "film": {"formula": "Mg3Nb6O11", "space_group": "P-3m1", "lattice_lengths_A": [6.031, 6.031, 7.445], "face": "(11-20)", "cells_in_the_ending": 1, "outer_planes_before_relaxing": "Nb₂O₃, Mg₃Nb₂O₅ at 1.5 Å, Nb₄O₆ at 3.0 Å (the cut goes through a plane of Nb₄O₆, and leaves it partly filled, with Nb₂O₃)", "on_the_relaxed_bare_face": "each element's outermost atom lies at a depth of 0.0 Å for O, 0.3 Å for Nb and 1.6 Å for Mg", "note": "The lattice lengths are the unstrained crystal's, and the bare levels the strained film's.", "hse06_gap_eV": 1.18, "r2scan_rvv10_gap_without_spin_orbit_coupling_eV": 0.48, "spin_orbit_coupling_included": true, "bare_ionisation_energy_eV": 4.32, "bare_electron_affinity_eV": 3.14}, "fit": "1 cell of Mg₃Nb₆O₁₁(11-20) on 4 of Si(110), with [0001] along [1-10], in 83.4 Å² and 264 atoms; the film is strained by +4.0% and +3.2% in the plane and −2.7% along its normal", "values": {"valence_offset_eV": 0.11, "conduction_offset_eV": 0.18, "work_of_separation_J_per_m2": 1.82, "shortest_distance_across_A": 1.67, "interface_dipole_eV": -1.09, "alignment": "between types I and II, as the two valence edges are nearly level"}, "standard_errors": {}, "definitions": {"valence_offset_eV": "The film's valence edge less the substrate's.", "conduction_offset_eV": "The film's conduction edge less the substrate's.", "work_of_separation_J_per_m2": "The energy to part the interface into two relaxed slabs, with the film still strained.", "shortest_distance_across_A": "The shortest distance between an atom of the substrate and one of the film.", "interface_dipole_eV": "How far joining raises the film's levels against the substrate's, from where a common vacuum level puts them."}, "search": ["the learned potential PET-MAD, with D3's dispersion, relaxed 32 placings of 2 pairs of endings, and has a work of separation of 1.89 J/m² for this one", "Si ends, before relaxing and in one cell of its face, in Si₂, Si₂ at 1.9 Å", "Mg₃Nb₆O₁₁ ends, before relaxing and in one cell of its face, in Nb₂O₃, Mg₃Nb₂O₅ at 1.5 Å, Nb₄O₆ at 3.0 Å (the cut goes through a plane of Nb₄O₆, and leaves it partly filled, with Nb₂O₃)", "the far face of Si, away from the interface, is capped with hydrogen, which the count of atoms includes"], "other_endings": ["in the same DFT with Mg₃Nb₆O₁₁ ending in Nb₂O₃, Mg₃Nb₂O₅ at 1.6 Å (the cut goes through a plane of Nb₄O₆, and leaves it partly filled, with Nb₂O₃), which ranks 0.08 J/m² behind: valence offset −0.40 eV, conduction offset −0.34 eV, dipole −1.63 eV and work of separation 1.77 J/m², with a bare ionisation energy of 4.30 eV for Mg₃Nb₆O₁₁ and O–Si nearest across (its joined cell's furthest atom, of O, moved 0.93 Å; less sure, for states deep in a bare slab's gap)"], "bonding": "shortest distance across 1.67 Å (O–Si, the film's atom first); contacts within 1.17 times their covalent radii and 0.7 Å of both atoms' shortest: O–Si 3.6 per nm² at 1.67–1.72 Å, Nb–Si 4.8 per nm² at 2.36–3.16 Å, Mg–Si 1.2 per nm² at 2.75 Å", "structure": {"cell_A": [[7.681, 0.0, 0.0], [0.0, 10.862, 0.0], [0.0, 0.0, 60.48]], "symbols": "Si Si Si Si Si Si Si Si Si Si Si Si Si Si Si Si Si Si Si Si Si Si Si Si H H Si Si Si Si Si Si Si Si Si Si Si Si Si Si Si Si Si Si Si Si Si Si Si Si H H Si Si Si Si Si Si Si Si Si Si Si Si Si Si Si Si Si Si Si Si Si Si Si Si H H Si Si Si Si Si Si Si Si Si Si Si Si Si Si Si Si Si Si Si Si Si Si Si Si H H O O O Nb Nb Mg Mg Mg Nb Nb O O O O O Nb Nb O O O O O O Nb Nb Mg Mg Mg Nb Nb O O O O O Nb Nb O O O O O O Nb Nb Mg Mg Mg Nb Nb O O O O O Nb Nb O O O O O O Nb Nb Mg Mg Mg Nb Nb O O O O O Nb Nb O O O O O O Nb Nb Mg Mg Mg Nb Nb O O O O O Nb Nb O O O O O O Nb Nb Mg Mg Mg Nb Nb O O O O O Nb Nb O O O O O O Nb Nb Mg Mg Mg Nb Nb O O O O O Nb Nb O O O O O O Nb Nb Mg Mg Mg Nb Nb O O O O O Nb Nb O O O", "substrate_atoms": 104, "positions_from_the_learned_potential_A": [[0.01, 1.35, 7.79], [1.93, 0.02, 7.79], [1.93, 4.08, 9.69], [0.01, 2.72, 9.69], [0.0, 1.36, 11.61], [1.92, 0.0, 11.61], [1.92, 4.07, 13.52], [0.0, 2.72, 13.52], [0.0, 1.36, 15.44], [1.92, 0.0, 15.44], [1.92, 4.07, 17.36], [0.0, 2.72, 17.36], [0.0, 1.36, 19.28], [1.92, 0.0, 19.28], [1.92, 4.07, 21.2], [0.0, 2.72, 21.2], [0.0, 1.36, 23.12], [1.92, 0.0, 23.12], [1.93, 4.05, 24.99], [7.67, 2.71, 25.04], [0.02, 1.25, 26.9], [1.92, 10.73, 26.97], [1.85, 4.37, 28.56], [0.05, 2.8, 28.62], [0.01, 2.22, 6.58], [1.93, 10.01, 6.58], [0.01, 6.79, 7.79], [1.93, 5.45, 7.79], [1.93, 9.51, 9.69], [0.01, 8.15, 9.69], [0.0, 6.79, 11.61], [1.92, 5.44, 11.61], [1.92, 9.5, 13.52], [0.0, 8.15, 13.52], [0.0, 6.79, 15.44], [1.92, 5.43, 15.44], [1.92, 9.5, 17.36], [0.0, 8.15, 17.36], [0.0, 6.79, 19.28], [1.92, 5.43, 19.28], [1.92, 9.5, 21.2], [0.0, 8.15, 21.2], [0.0, 6.79, 23.12], [1.92, 5.43, 23.12], [1.91, 9.46, 25.02], [7.64, 8.16, 25.01], [7.62, 6.78, 26.9], [1.96, 5.63, 26.7], [1.97, 9.42, 28.97], [0.01, 8.21, 28.7], [0.01, 7.65, 6.58], [1.93, 4.58, 6.58], [3.85, 1.35, 7.79], [5.77, 0.02, 7.79], [5.77, 4.08, 9.69], [3.85, 2.72, 9.69], [3.84, 1.36, 11.61], [5.76, 0.0, 11.61], [5.76, 4.07, 13.52], [3.84, 2.72, 13.52], [3.84, 1.36, 15.44], [5.76, 0.0, 15.44], [5.76, 4.07, 17.36], [3.84, 2.72, 17.36], [3.84, 1.36, 19.28], [5.76, 0.0, 19.28], [5.76, 4.07, 21.2], [3.84, 2.72, 21.2], [3.84, 1.36, 23.12], [5.76, 0.0, 23.12], [5.75, 4.09, 25.1], [3.85, 2.7, 25.05], [3.8, 1.25, 26.92], [5.75, 10.8, 27.05], [5.7, 3.88, 28.87], [3.69, 2.67, 28.75], [3.85, 2.22, 6.58], [5.77, 10.01, 6.58], [3.85, 6.79, 7.79], [5.77, 5.45, 7.79], [5.77, 9.51, 9.69], [3.85, 8.15, 9.69], [3.84, 6.79, 11.61], [5.76, 5.44, 11.61], [5.76, 9.5, 13.52], [3.84, 8.15, 13.52], [3.84, 6.79, 15.44], [5.76, 5.43, 15.44], [5.76, 9.5, 17.36], [3.84, 8.15, 17.36], [3.84, 6.79, 19.28], [5.76, 5.43, 19.28], [5.76, 9.5, 21.2], [3.84, 8.15, 21.2], [3.84, 6.79, 23.12], [5.76, 5.43, 23.12], [5.75, 9.54, 25.05], [3.86, 8.16, 25.04], [3.86, 6.96, 27.07], [5.68, 5.45, 27.06], [5.83, 9.51, 29.06], [3.89, 8.02, 29.25], [3.85, 7.65, 6.58], [5.77, 4.58, 6.58], [1.11, 5.84, 53.9], [6.21, 8.82, 53.53], [3.51, 7.32, 53.58], [2.33, 8.84, 53.52], [7.51, 7.26, 53.57], [4.89, 8.03, 52.21], [4.48, 0.61, 51.85], [5.37, 4.68, 51.86], [7.45, 9.68, 52.21], [2.22, 6.33, 52.33], [6.37, 0.58, 52.12], [3.48, 4.65, 52.06], [1.08, 2.61, 52.11], [3.51, 9.85, 52.27], [6.21, 6.39, 52.26], [7.6, 7.19, 50.87], [2.21, 8.9, 50.89], [3.54, 7.28, 50.86], [6.28, 8.84, 50.79], [1.05, 10.78, 50.79], [1.06, 5.32, 50.81], [6.25, 3.4, 50.72], [3.56, 1.84, 50.7], [2.21, 3.46, 50.78], [7.61, 1.77, 50.79], [4.9, 2.62, 49.28], [4.27, 6.21, 49.3], [5.5, 9.91, 49.25], [7.59, 4.25, 49.3], [2.2, 0.97, 49.31], [6.3, 6.14, 49.37], [3.49, 9.94, 49.36], [1.08, 8.03, 49.32], [3.58, 4.28, 49.29], [6.21, 0.94, 49.3], [7.56, 1.77, 47.94], [2.23, 3.45, 47.93], [3.54, 1.8, 47.92], [6.26, 3.42, 47.92], [1.05, 5.32, 47.84], [1.06, 10.76, 47.85], [6.26, 8.86, 47.77], [3.53, 7.23, 47.77], [2.23, 8.88, 47.76], [7.57, 7.21, 47.76], [4.9, 8.04, 46.38], [4.32, 0.76, 46.38], [5.48, 4.46, 46.38], [7.58, 9.68, 46.38], [2.21, 6.4, 46.38], [6.33, 0.72, 46.38], [3.47, 4.49, 46.38], [1.06, 2.61, 46.38], [3.56, 9.71, 46.38], [6.24, 6.36, 46.38], [7.56, 7.2, 45.0], [2.23, 8.88, 45.0], [3.54, 7.23, 44.99], [6.26, 8.85, 44.99], [1.05, 10.75, 44.91], [1.06, 5.33, 44.91], [6.26, 3.42, 44.84], [3.53, 1.8, 44.84], [2.23, 3.45, 44.83], [7.57, 1.78, 44.83], [4.9, 2.61, 43.45], [4.32, 6.19, 43.45], [5.48, 9.89, 43.45], [7.58, 4.25, 43.45], [2.21, 0.97, 43.45], [6.33, 6.15, 43.45], [3.47, 9.92, 43.45], [1.06, 8.04, 43.45], [3.56, 4.28, 43.45], [6.24, 0.93, 43.45], [7.56, 1.77, 42.07], [2.23, 3.45, 42.07], [3.54, 1.8, 42.06], [6.26, 3.42, 42.05], [1.05, 5.32, 41.98], [1.06, 10.76, 41.98], [6.26, 8.86, 41.91], [3.53, 7.23, 41.91], [2.23, 8.88, 41.9], [7.57, 7.21, 41.9], [4.9, 8.04, 40.52], [4.32, 0.76, 40.51], [5.48, 4.46, 40.52], [7.58, 9.68, 40.51], [2.21, 6.4, 40.51], [6.33, 0.72, 40.51], [3.47, 4.49, 40.52], [1.06, 2.61, 40.51], [3.56, 9.71, 40.51], [6.24, 6.36, 40.52], [7.56, 7.2, 39.14], [2.23, 8.88, 39.13], [3.54, 7.23, 39.12], [6.26, 8.85, 39.12], [1.05, 10.75, 39.04], [1.06, 5.33, 39.05], [6.26, 3.42, 38.97], [3.53, 1.8, 38.97], [2.23, 3.45, 38.96], [7.57, 1.78, 38.97], [4.9, 2.61, 37.58], [4.32, 6.19, 37.58], [5.48, 9.89, 37.58], [7.58, 4.25, 37.58], [2.21, 0.97, 37.58], [6.33, 6.15, 37.58], [3.47, 9.92, 37.58], [1.06, 8.04, 37.58], [3.56, 4.28, 37.58], [6.24, 0.93, 37.58], [7.56, 1.77, 36.2], [2.23, 3.45, 36.2], [3.54, 1.8, 36.19], [6.26, 3.42, 36.19], [1.05, 5.32, 36.11], [1.06, 10.76, 36.11], [6.26, 8.86, 36.04], [3.53, 7.23, 36.04], [2.23, 8.88, 36.03], [7.57, 7.21, 36.03], [4.9, 8.03, 34.63], [4.33, 0.75, 34.63], [5.48, 4.5, 34.7], [7.6, 9.7, 34.67], [2.22, 6.41, 34.65], [6.37, 0.76, 34.6], [3.48, 4.51, 34.67], [1.0, 2.58, 34.65], [3.58, 9.7, 34.71], [6.23, 6.39, 34.68], [7.58, 7.29, 33.19], [2.28, 8.86, 33.18], [3.53, 7.2, 33.21], [6.28, 8.92, 33.23], [1.11, 10.74, 33.22], [0.96, 5.36, 33.23], [6.24, 3.39, 33.11], [3.5, 1.87, 33.15], [2.17, 3.51, 33.2], [7.6, 1.73, 32.98], [4.79, 2.73, 31.73], [4.3, 6.1, 31.53], [5.45, 9.95, 31.74], [7.28, 4.53, 31.9], [2.3, 0.83, 31.77], [6.31, 6.28, 31.84], [3.56, 10.06, 32.01], [1.08, 8.07, 31.86], [3.31, 4.29, 31.75], [6.12, 1.01, 31.7], [7.59, 0.93, 30.31], [1.71, 3.23, 30.64], [3.54, 1.93, 30.3], [5.72, 4.18, 30.53], [1.53, 10.56, 30.17]], "relaxed_positions_A": [[0.01, 1.35, 7.79], [1.93, 0.02, 7.79], [1.93, 4.08, 9.69], [0.01, 2.72, 9.69], [0.0, 1.36, 11.61], [1.92, 0.0, 11.61], [1.92, 4.07, 13.52], [0.0, 2.72, 13.52], [0.0, 1.36, 15.44], [1.92, 0.0, 15.44], [1.92, 4.07, 17.36], [0.0, 2.72, 17.36], [0.0, 1.36, 19.28], [1.92, 0.0, 19.28], [1.92, 4.07, 21.2], [0.0, 2.72, 21.2], [0.0, 1.36, 23.12], [1.92, 0.0, 23.12], [1.93, 4.05, 25.01], [7.67, 2.7, 25.04], [0.03, 1.21, 26.87], [1.93, 10.7, 27.0], [1.75, 4.47, 28.56], [0.06, 2.81, 28.53], [0.01, 2.22, 6.58], [1.93, 10.01, 6.58], [0.01, 6.79, 7.79], [1.93, 5.45, 7.79], [1.93, 9.51, 9.69], [0.01, 8.15, 9.69], [0.0, 6.79, 11.61], [1.92, 5.44, 11.61], [1.92, 9.5, 13.52], [0.0, 8.15, 13.52], [0.0, 6.79, 15.44], [1.92, 5.43, 15.44], [1.92, 9.5, 17.36], [0.0, 8.15, 17.36], [0.0, 6.79, 19.28], [1.92, 5.43, 19.28], [1.92, 9.5, 21.2], [0.0, 8.15, 21.2], [0.0, 6.79, 23.12], [1.92, 5.43, 23.12], [1.92, 9.45, 25.02], [7.63, 8.17, 25.02], [7.63, 6.8, 26.95], [1.99, 5.68, 26.68], [1.96, 9.41, 29.03], [0.01, 8.18, 28.81], [0.01, 7.65, 6.58], [1.93, 4.58, 6.58], [3.85, 1.35, 7.79], [5.77, 0.02, 7.79], [5.77, 4.08, 9.69], [3.85, 2.72, 9.69], [3.84, 1.36, 11.61], [5.76, 0.0, 11.61], [5.76, 4.07, 13.52], [3.84, 2.72, 13.52], [3.84, 1.36, 15.44], [5.76, 0.0, 15.44], [5.76, 4.07, 17.36], [3.84, 2.72, 17.36], [3.84, 1.36, 19.28], [5.76, 0.0, 19.28], [5.76, 4.07, 21.2], [3.84, 2.72, 21.2], [3.84, 1.36, 23.12], [5.76, 0.0, 23.12], [5.75, 4.09, 25.11], [3.85, 2.69, 25.06], [3.79, 1.26, 26.95], [5.76, 10.79, 27.08], [5.71, 3.87, 28.86], [3.7, 2.68, 28.8], [3.85, 2.22, 6.58], [5.77, 10.01, 6.58], [3.85, 6.79, 7.79], [5.77, 5.45, 7.79], [5.77, 9.51, 9.69], [3.85, 8.15, 9.69], [3.84, 6.79, 11.61], [5.76, 5.44, 11.61], [5.76, 9.5, 13.52], [3.84, 8.15, 13.52], [3.84, 6.79, 15.44], [5.76, 5.43, 15.44], [5.76, 9.5, 17.36], [3.84, 8.15, 17.36], [3.84, 6.79, 19.28], [5.76, 5.43, 19.28], [5.76, 9.5, 21.2], [3.84, 8.15, 21.2], [3.84, 6.79, 23.12], [5.76, 5.43, 23.12], [5.74, 9.55, 25.06], [3.87, 8.15, 25.05], [3.88, 7.0, 27.1], [5.68, 5.47, 27.08], [5.83, 9.53, 29.11], [3.91, 8.04, 29.3], [3.85, 7.65, 6.58], [5.77, 4.58, 6.58], [1.1, 5.88, 53.91], [6.21, 8.86, 53.54], [3.5, 7.36, 53.58], [2.32, 8.88, 53.52], [7.5, 7.3, 53.58], [4.88, 8.07, 52.22], [4.48, 0.65, 51.86], [5.36, 4.72, 51.87], [7.45, 9.72, 52.22], [2.21, 6.37, 52.34], [6.36, 0.62, 52.13], [3.47, 4.69, 52.07], [1.08, 2.65, 52.12], [3.51, 9.89, 52.28], [6.21, 6.43, 52.26], [7.59, 7.22, 50.87], [2.2, 8.94, 50.9], [3.53, 7.32, 50.86], [6.27, 8.88, 50.79], [1.05, 10.82, 50.8], [1.05, 5.36, 50.82], [6.25, 3.44, 50.73], [3.55, 1.88, 50.71], [2.21, 3.5, 50.79], [7.6, 1.81, 50.8], [4.89, 2.66, 49.29], [4.26, 6.25, 49.31], [5.49, 9.95, 49.25], [7.59, 4.29, 49.31], [2.19, 1.01, 49.31], [6.29, 6.18, 49.37], [3.48, 9.98, 49.37], [1.08, 8.07, 49.33], [3.57, 4.32, 49.29], [6.2, 0.98, 49.31], [7.55, 1.81, 47.94], [2.22, 3.49, 47.94], [3.53, 1.84, 47.93], [6.25, 3.46, 47.93], [1.05, 5.36, 47.85], [1.05, 10.8, 47.85], [6.25, 8.89, 47.78], [3.53, 7.27, 47.78], [2.22, 8.92, 47.77], [7.56, 7.25, 47.77], [4.89, 8.08, 46.39], [4.31, 0.8, 46.39], [5.47, 4.5, 46.39], [7.57, 9.72, 46.39], [2.21, 6.44, 46.39], [6.32, 0.76, 46.39], [3.46, 4.53, 46.39], [1.05, 2.65, 46.39], [3.55, 9.75, 46.39], [6.23, 6.4, 46.39], [7.55, 7.24, 45.01], [2.22, 8.92, 45.01], [3.53, 7.27, 45.0], [6.25, 8.89, 44.99], [1.05, 10.79, 44.92], [1.05, 5.37, 44.92], [6.25, 3.46, 44.85], [3.53, 1.84, 44.85], [2.22, 3.49, 44.84], [7.56, 1.82, 44.84], [4.89, 2.65, 43.46], [4.31, 6.23, 43.46], [5.47, 9.93, 43.46], [7.57, 4.29, 43.45], [2.21, 1.01, 43.46], [6.32, 6.19, 43.46], [3.46, 9.96, 43.46], [1.05, 8.08, 43.45], [3.55, 4.32, 43.45], [6.23, 0.97, 43.46], [7.55, 1.81, 42.08], [2.22, 3.49, 42.07], [3.53, 1.84, 42.06], [6.25, 3.46, 42.06], [1.05, 5.36, 41.98], [1.05, 10.8, 41.99], [6.25, 8.89, 41.91], [3.53, 7.27, 41.91], [2.22, 8.92, 41.9], [7.56, 7.25, 41.91], [4.89, 8.08, 40.52], [4.31, 0.8, 40.52], [5.47, 4.5, 40.52], [7.57, 9.72, 40.52], [2.21, 6.44, 40.52], [6.32, 0.76, 40.52], [3.46, 4.53, 40.52], [1.05, 2.65, 40.52], [3.55, 9.75, 40.52], [6.23, 6.4, 40.52], [7.55, 7.24, 39.14], [2.22, 8.92, 39.14], [3.53, 7.27, 39.13], [6.25, 8.89, 39.13], [1.05, 10.79, 39.05], [1.05, 5.37, 39.05], [6.25, 3.46, 38.98], [3.53, 1.84, 38.98], [2.22, 3.49, 38.97], [7.56, 1.82, 38.97], [4.89, 2.65, 37.59], [4.31, 6.23, 37.59], [5.47, 9.93, 37.59], [7.57, 4.29, 37.59], [2.21, 1.01, 37.59], [6.32, 6.19, 37.59], [3.46, 9.96, 37.59], [1.05, 8.08, 37.59], [3.55, 4.32, 37.59], [6.23, 0.97, 37.59], [7.55, 1.81, 36.21], [2.22, 3.49, 36.21], [3.53, 1.84, 36.2], [6.25, 3.46, 36.2], [1.05, 5.36, 36.12], [1.05, 10.8, 36.12], [6.25, 8.89, 36.05], [3.53, 7.27, 36.05], [2.22, 8.92, 36.04], [7.56, 7.25, 36.04], [4.89, 8.08, 34.65], [4.32, 0.78, 34.64], [5.45, 4.55, 34.7], [7.58, 9.75, 34.68], [2.22, 6.44, 34.67], [6.37, 0.82, 34.6], [3.44, 4.54, 34.66], [1.01, 2.63, 34.66], [3.58, 9.74, 34.73], [6.21, 6.42, 34.7], [7.56, 7.32, 33.23], [2.25, 8.91, 33.22], [3.52, 7.24, 33.23], [6.25, 8.95, 33.26], [1.09, 10.82, 33.25], [0.97, 5.38, 33.21], [6.23, 3.44, 33.11], [3.5, 1.9, 33.13], [2.15, 3.55, 33.13], [7.63, 1.82, 32.99], [4.81, 2.78, 31.76], [4.27, 6.2, 31.59], [5.43, 10.01, 31.78], [7.32, 4.55, 31.89], [2.29, 0.86, 31.81], [6.3, 6.28, 31.9], [3.54, 10.11, 32.05], [1.05, 8.1, 31.88], [3.38, 4.32, 31.73], [6.18, 1.05, 31.69], [7.6, 1.0, 30.3], [1.77, 3.21, 30.55], [3.56, 1.91, 30.33], [5.83, 4.14, 30.5], [1.5, 10.57, 30.2]], "largest_force_eV_per_A": 0.074}, "notes_on_the_results": {"warnings": ["Alone, the slab of Si has states deep in its gap, as a face that isn't fully reconstructed does. Its bare levels, the dipole and the work may therefore be far from a real surface's, and so may the line-up where the crystals hardly bond.", "In the slab of Mg₃Nb₆O₁₁, the elements' potentials have shifted from the bulk's by amounts that differ by 0.26 eV, and their mean places its edges.", "Alone, the slab of Mg₃Nb₆O₁₁ has states deep in its gap, as a face that isn't fully reconstructed does. Its bare levels, the dipole and the work may therefore be far from a real surface's, and so may the line-up where the crystals hardly bond.", "The joined cell has next to no gap in r²SCAN, so the offsets depend on how the states there are filled."]}, "run_times": ["structure search with the learned potential PET-MAD and D3 (264 atoms): 557 s on 16 vCPUs (Intel Xeon).", "r²SCAN+rVV10 potentials and edges of a bulk crystal in our DFT code, 2 runs (2 to 20 atoms): 5 to 6 s each on 16 vCPUs (AMD EPYC, Intel Xeon).", "HSE06 band edges of a bulk crystal in our DFT code, 2 runs (2 to 20 atoms): 6 to 12 s each on 16 vCPUs (AMD EPYC, Intel Xeon).", "r²SCAN+rVV10 relaxation of a slab in our DFT code, 5 runs (104 to 264 atoms): 60 to 1,297 s each on 16 vCPUs (AMD EPYC).", "r²SCAN+rVV10 single point of a slab in our DFT code, 5 runs (104 to 264 atoms): 29 to 462 s each on 16 vCPUs (AMD EPYC)."]}